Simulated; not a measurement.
{"series": "Paramagnetic pairs with P on a site of Si in zircon, ZrSiO₄, at the charge +1", "what_changes": "its partner (a small v is a vacancy)", "about": "These values are gathered from the members' own records, and the series may have further members that aren't given here. A pair of members is compared in the methods that have both. The methods disagree on it if two put it in opposite orders, each by more than any stated margin, and it's otherwise too close to tell if one is within that margin. Signs are counted likewise. A percentage is null where the mean size is within the margin. Agreement between methods doesn't show that they're right.", "quantities": [{"quantity": "the principal hyperfine coupling of ¹⁷O, for the shell and along the axis where it's largest in HSE06, in MHz", "methods_and_checks": ["These are calculated by DFT in VASP, in HSE06, a dielectric-dependent PBE0, r²SCAN and PBEsol, all at HSE06's static structure, with no spin–orbit coupling. Even in the hybrids, a small isotropic part can be off by tens of per cent or more for that reason, as each record's tests on radicals show. Each cell has one k-point. For the same spin density a coupling goes as 1/S. Against measured couplings, HSE06's median error in size was 7% for nuclei other than transition-metal guests' own, which passed our check, and 39% for those, which missed it: d³ and d⁵ ions were too small, and the d⁷ and d⁸ ions of Co, Ni and Cu too large."], "members": [{"member": "Al_Si, S = 1/2", "note": "a small coupling of Zr is rough", "HSE06": -299.0, "DD-PBE0": -302.0, "r²SCAN": -292.0, "PBEsol": -162.0}, {"member": "F_O, S = 1/2", "note": "a small coupling of Zr is rough; never the lowest charge", "HSE06": -88.3, "DD-PBE0": -88.6, "r²SCAN": -92.1, "PBEsol": -84.4}, {"member": "La_Zr, S = 1/2", "note": "a small coupling of Zr is rough", "HSE06": -238.0, "DD-PBE0": -240.0, "r²SCAN": -238.0, "PBEsol": -165.0}, {"member": "N_O, S = 1/2", "note": "a small coupling of Zr is rough", "HSE06": -15.2, "DD-PBE0": -15.1, "r²SCAN": -17.7, "PBEsol": -17.0}, {"member": "P_Si, S = 1/2", "note": "a small coupling of Zr is rough; the PAW file's error in its metal's a is large; never the lowest charge", "HSE06": 8.72, "DD-PBE0": 8.52, "r²SCAN": 3.86, "PBEsol": 6.5}, {"member": "Y_Zr, S = 1/2", "note": "a small coupling of Zr is rough", "HSE06": -270.0, "DD-PBE0": -275.0, "r²SCAN": -198.0, "PBEsol": -115.0}], "agreement": {"margin": 1.0, "all methods": {"on_each_member's_sign": {"agree": 6, "disagree": 0}, "on_each_pair's_order": {"agree": 13, "disagree": 2}}, "DD-PBE0 against HSE06": {"on_each_member's_sign": {"agree": 6, "disagree": 0}, "on_each_pair's_order": {"agree": 15, "disagree": 0}, "mean_difference": -1.73, "mean_absolute_difference_as_percent_of_the_mean_size": 1.2, "mean_absolute_difference_in_changes_between_members_as_percent_of_their_mean_size": 1.5}, "r²SCAN against HSE06": {"on_each_member's_sign": {"agree": 6, "disagree": 0}, "on_each_pair's_order": {"agree": 14, "disagree": 1}, "mean_difference": 11.3, "mean_absolute_difference_as_percent_of_the_mean_size": 9.8, "mean_absolute_difference_in_changes_between_members_as_percent_of_their_mean_size": 17.1}, "PBEsol against HSE06": {"on_each_member's_sign": {"agree": 6, "disagree": 0}, "on_each_pair's_order": {"agree": 13, "disagree": 2}, "mean_difference": 60.8, "mean_absolute_difference_as_percent_of_the_mean_size": 40.6, "mean_absolute_difference_in_changes_between_members_as_percent_of_their_mean_size": 51.8}}}, {"quantity": "the principal hyperfine coupling of ²⁹Si, for the shell and along the axis where it's largest in HSE06, in MHz", "methods_and_checks": ["These are calculated by DFT in VASP, in HSE06, a dielectric-dependent PBE0, r²SCAN and PBEsol, all at HSE06's static structure, with no spin–orbit coupling. Even in the hybrids, a small isotropic part can be off by tens of per cent or more for that reason, as each record's tests on radicals show. Each cell has one k-point. For the same spin density a coupling goes as 1/S. Against measured couplings, HSE06's median error in size was 7% for nuclei other than transition-metal guests' own, which passed our check, and 39% for those, which missed it: d³ and d⁵ ions were too small, and the d⁷ and d⁸ ions of Co, Ni and Cu too large."], "members": [{"member": "Al_Si, S = 1/2", "note": "a small coupling of Zr is rough", "HSE06": 1.86, "DD-PBE0": 1.79, "r²SCAN": 3.26, "PBEsol": 3.62}, {"member": "F_O, S = 1/2", "note": "a small coupling of Zr is rough; never the lowest charge", "HSE06": 17.5, "DD-PBE0": 17.7, "r²SCAN": 18.4, "PBEsol": 12.0}, {"member": "La_Zr, S = 1/2", "note": "a small coupling of Zr is rough", "HSE06": 26.1, "DD-PBE0": 26.2, "r²SCAN": 24.9, "PBEsol": 19.1}, {"member": "N_O, S = 1/2", "note": "a small coupling of Zr is rough", "HSE06": 1.2, "DD-PBE0": 1.19, "r²SCAN": 1.36, "PBEsol": 1.47}, {"member": "P_Si, S = 1/2", "note": "a small coupling of Zr is rough; the PAW file's error in its metal's a is large; never the lowest charge", "HSE06": -1.19, "DD-PBE0": -1.13, "r²SCAN": -1.95, "PBEsol": -1.69}, {"member": "Y_Zr, S = 1/2", "note": "a small coupling of Zr is rough", "HSE06": 29.9, "DD-PBE0": 30.1, "r²SCAN": 24.5, "PBEsol": 17.2}], "agreement": {"margin": 1.0, "all methods": {"on_each_member's_sign": {"agree": 6, "disagree": 0}, "on_each_pair's_order": {"agree": 13, "disagree": 1, "too_close_to_tell": 1}}, "DD-PBE0 against HSE06": {"on_each_member's_sign": {"agree": 6, "disagree": 0}, "on_each_pair's_order": {"agree": 14, "disagree": 0, "too_close_to_tell": 1}, "mean_difference": 0.08, "mean_absolute_difference_as_percent_of_the_mean_size": 0.8, "mean_absolute_difference_in_changes_between_members_as_percent_of_their_mean_size": 0.8}, "r²SCAN against HSE06": {"on_each_member's_sign": {"agree": 6, "disagree": 0}, "on_each_pair's_order": {"agree": 13, "disagree": 0, "too_close_to_tell": 2}, "mean_difference": -0.817, "mean_absolute_difference_as_percent_of_the_mean_size": 12.6, "mean_absolute_difference_in_changes_between_members_as_percent_of_their_mean_size": 16.8}, "PBEsol against HSE06": {"on_each_member's_sign": {"agree": 6, "disagree": 0}, "on_each_pair's_order": {"agree": 13, "disagree": 1, "too_close_to_tell": 1}, "mean_difference": -3.94, "mean_absolute_difference_as_percent_of_the_mean_size": 35.7, "mean_absolute_difference_in_changes_between_members_as_percent_of_their_mean_size": 40.3}}}, {"quantity": "the principal hyperfine coupling of ⁹¹Zr, for the shell and along the axis where it's largest in HSE06, in MHz", "methods_and_checks": ["These are calculated by DFT in VASP, in HSE06, a dielectric-dependent PBE0, r²SCAN and PBEsol, all at HSE06's static structure, with no spin–orbit coupling. Even in the hybrids, a small isotropic part can be off by tens of per cent or more for that reason, as each record's tests on radicals show. Each cell has one k-point. For the same spin density a coupling goes as 1/S. Against measured couplings, HSE06's median error in size was 7% for nuclei other than transition-metal guests' own, which passed our check, and 39% for those, which missed it: d³ and d⁵ ions were too small, and the d⁷ and d⁸ ions of Co, Ni and Cu too large."], "members": [{"member": "Al_Si, S = 1/2", "note": "a small coupling of Zr is rough", "HSE06": 9.56, "DD-PBE0": 9.53, "r²SCAN": 8.16, "PBEsol": 6.53}, {"member": "F_O, S = 1/2", "note": "a small coupling of Zr is rough; never the lowest charge", "HSE06": -13.7, "DD-PBE0": -13.7, "r²SCAN": -12.8, "PBEsol": -14.1}, {"member": "La_Zr, S = 1/2", "note": "a small coupling of Zr is rough", "HSE06": 12.2, "DD-PBE0": 11.7, "r²SCAN": 9.88, "PBEsol": 7.93}, {"member": "N_O, S = 1/2", "note": "a small coupling of Zr is rough", "HSE06": 13.9, "DD-PBE0": 13.7, "r²SCAN": 14.2, "PBEsol": 11.2}, {"member": "P_Si, S = 1/2", "note": "a small coupling of Zr is rough; the PAW file's error in its metal's a is large; never the lowest charge", "HSE06": 218.0, "DD-PBE0": 237.0, "r²SCAN": 210.0, "PBEsol": 130.0}, {"member": "Y_Zr, S = 1/2", "note": "a small coupling of Zr is rough", "HSE06": 7.51, "DD-PBE0": 7.3, "r²SCAN": 5.17, "PBEsol": 3.9}], "agreement": {"margin": 1.0, "all methods": {"on_each_member's_sign": {"agree": 6, "disagree": 0}, "on_each_pair's_order": {"agree": 15, "disagree": 0}}, "DD-PBE0 against HSE06": {"on_each_member's_sign": {"agree": 6, "disagree": 0}, "on_each_pair's_order": {"agree": 15, "disagree": 0}, "mean_difference": 3.01, "mean_absolute_difference_as_percent_of_the_mean_size": 7.3, "mean_absolute_difference_in_changes_between_members_as_percent_of_their_mean_size": 8.3}, "r²SCAN against HSE06": {"on_each_member's_sign": {"agree": 6, "disagree": 0}, "on_each_pair's_order": {"agree": 15, "disagree": 0}, "mean_difference": -2.14, "mean_absolute_difference_as_percent_of_the_mean_size": 5.6, "mean_absolute_difference_in_changes_between_members_as_percent_of_their_mean_size": 4.5}, "PBEsol against HSE06": {"on_each_member's_sign": {"agree": 6, "disagree": 0}, "on_each_pair's_order": {"agree": 15, "disagree": 0}, "mean_difference": -17.0, "mean_absolute_difference_as_percent_of_the_mean_size": 37.1, "mean_absolute_difference_in_changes_between_members_as_percent_of_their_mean_size": 37.6}}}]}